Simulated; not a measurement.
{"formula": "CeP7", "space_group": "P2_1/c", "property": "Bader charges", "method": {"name": "r²SCAN, with Bader's analysis of the density", "program": "our DFT code", "known_error": "In our tests on over 100 crystals, our DFT code's and VASP's mean charges of an element differed by 0.01 e in the median, and by about 0.3 e at most, in perchlorates, where our DFT code's match a calculation with all the electrons."}, "notes": ["Sites are numbered by element in the order of the structure's list, and are given only where an element's atoms differ by 0.05 e or more.", "A Bader charge is not an oxidation state: in a salt it's usually smaller, and in an alloy it also counts how the atoms share the space.", "Our own script averages the atoms' charges, and gives any maximum of the density on a bond between two like atoms of a non-metal or metalloid to those atoms.", "The remaining notes are on the crystal's structure and ground state.", "r²SCAN leaves the 4f electron of trivalent Ce at the Fermi level, which can make an insulator a metal. A partly filled 4f shell has several states in r²SCAN, and a calculation can end in one that is up to 0.1 eV per atom above the lowest.", "In our tests on intermetallic compounds and pnictides of trivalent Ce, HSE06 narrowed the gap in over a third, and widened it in most others. So the gap in r²SCAN can be too wide as well as too narrow.", "r²SCAN can choose the wrong magnetic order, or give one to a crystal that really has none."], "caution": "The crystal's structure or ground state is in some doubt; see the notes after the results.", "structure": {"cell": {"a": 6.973, "b": 11.689, "c": 10.275, "beta": 129.39}, "sites": [["Ce", "4e", 0.1137, 0.1518, 0.2158], ["P", "4e", 0.1634, 0.0119, 0.5077], ["P", "4e", 0.2635, 0.5993, 0.6773], ["P", "4e", 0.2858, 0.7197, 0.2499], ["P", "4e", 0.2985, 0.6618, 0.0497], ["P", "4e", 0.3116, 0.0341, 0.9088], ["P", "4e", 0.3134, 0.1899, 0.0276], ["P", "4e", 0.362, 0.1139, 0.7377]], "relaxed_in": "r²SCAN", "starting_structure": "a guess, made by putting other elements into another crystal's structure, and relaxing or resizing it with learned potentials"}, "values": {"mean_charges_e": {"Ce": 1.76, "P": -0.25}, "charges_of_unlike_sites_e": {"P1": -0.15, "P2": -0.39, "P3": -0.13, "P4": -0.38, "P5": -0.13, "P6": -0.42, "P7": -0.17}, "mean_basin_volumes_Å3": {"Ce": 21.2, "P": 20.1}}, "ground_state": {"method": "r²SCAN", "program": "our DFT code", "energy_above_hull_meV_per_atom": 0, "magnetic_order": "ferrimagnetic"}, "notes_on_the_results": {"notes": ["The remaining notes are on the crystal's structure and ground state.", "Learned potentials relaxed some other structures of this formula and put them higher, and DFT didn't calculate them, so one may still be lower."]}, "run_times": {"this_property": ["Our DFT code, r²SCAN single point with Bader charges, with its SCF unconverged (64 atoms, 32 k-points, spin-polarised): 17 min on 16 vCPUs (Intel Xeon).", "Our DFT code, r²SCAN single point with Bader charges (64 atoms, 32 k-points, spin-polarised): 41 min on 32 vCPUs (Intel Xeon).", "Together these used 27 vCPU-hours."]}}